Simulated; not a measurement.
{"formula": "SrGaSbO", "space_group": "P6_3mc", "property": "surface energy and band edges", "of": {"face": "(1 0 -1 1)", "terminations": ["O, with Sr at 0.41 Å beneath it as cut", "Ga, with Sb at 0.29 Å beneath it as cut"]}, "method": {"name": "r²SCAN on a slab, with HSE06 for the band edges that are marked so", "program": "dft", "known_error": "We haven't tested such a face's values against measurement."}, "notes": ["The surface stress is rough: in our test on one face of a metal, it went from 0.8 to 1.9 N/m with the mesh and the thickness.", "The cut breaks 5.5 Sr–Sb (3.59 Å), 3.7 Ga–Sb (2.65 Å) and 3.7 Sr–O (2.51 Å) bonds per nm², for the two new faces together.", "The slab's two sides differ, so its energy and stress are their means, and any pair of numbers is in the order of the terminations.", "The slab is bare and stoichiometric. A learned potential (PET-OMat) chose its cut and starting positions, from which r²SCAN relaxed it, with its middle held. A reconstruction may have been missed.", "The remaining notes are on the crystal's structure and ground state.", "The gap in r²SCAN is typically 20 to 30% too narrow, by our tests.", "With spin–orbit coupling a gap in r²SCAN is usually too narrow, so it needn't be nearer the real one than the gap without."], "caution": "Some of these results are doubtful; see the notes after them.", "values": {"mean_surface_energy_J_per_m2": 0.73, "ionisation_energy_eV": null, "electron_affinity_eV": null, "mean_tensile_surface_stress_averaged_over_directions_N_per_m": -0.4, "outer_atoms_move_out_from_slab_middle_A": [{"O": -0.49}, {"Ga": -0.65}]}, "structure": {"cell": {"a": 4.216, "c": 12.336}, "sites": [["Sr", "2b", "1/3", "2/3", 0], ["Ga", "2a", 0, 0, 0.2012], ["Sb", "2b", "1/3", "2/3", 0.2857], ["O", "2a", 0, 0, 0.0501]], "relaxed_in": "r²SCAN", "starting_structure": "a guess, made by putting other elements into another crystal's structure, and relaxing or resizing it with learned potentials", "slab": {"atoms": 40, "thickness_A": 17.5, "surface_cell": {"a": 4.22, "b": 13.04, "gamma": 80.7}}}, "ground_state": {"method": "r²SCAN", "program": "dft", "energy_above_hull_meV_per_atom": 7, "magnetic_order": "none"}, "notes_on_the_results": {"notes": ["Once relaxed, the slab seems to have an electric field inside, which tilts its levels from one face to the other. So its levels are unreliable, and aren't given as values.", "The slab has no gap, because its faces have states of their own or charge passes between them. Moments or a larger reconstruction could open a gap and lower the energy.", "The final run, on a finer mesh than the relaxation's, leaves forces of up to 0.08 eV/Å, so the moves are rough.", "The values leave out spin–orbit coupling, which takes the crystal's gap from 1.40 to 1.19 eV, and can move both band edges.", "The remaining notes are on the crystal's structure and ground state.", "The crystal lies 7 meV per atom above another structure of this formula, one from our own calculations in space group R3m."]}, "run_times": {"this_property": ["The learned potential PET-OMat, first guess at the structure, which DFT may not use (8 atoms): 12 s on 4 vCPUs (AMD EPYC).", "The learned potential PET-OMat, screening and relaxations of candidate slabs, 4 runs (at most 128 atoms): from 23 s (1 face) to 5.0 min (13 faces) on 16 vCPUs, summing to 7.6 min.", "r²SCAN relaxation in a fixed cell, 7 runs (cell with vacuum): from 16 s (40 atoms, 6 k-points, 5 steps) to 2.7 min (40 atoms, 27 k-points, 8 steps) on 16 vCPUs, summing to 8.3 min.", "r²SCAN single point, 13 runs: from 9 s (8 atoms, 50 k-points) to 3.8 min (8 atoms, 1,235 k-points) on 4 vCPUs (Intel Xeon), summing to 12 min.", "r²SCAN single point, 7 runs (cell with vacuum): from 7 s (16 atoms, 169 k-points) to 4.6 min (40 atoms, 65 k-points) on 16 vCPUs, summing to 11 min.", "r²SCAN single point with band energies, 2 runs (cell with vacuum): 2.1 min (40 atoms, 10 k-points, bands at 21 k-points) and 2.4 min (64 atoms, 6 k-points, bands at 14 k-points) on 16 vCPUs (Intel Xeon).", "r²SCAN single point with band energies, 2 runs (8 atoms, bands at 1 k-point): 9 s (50 k-points) and 13 s (147 k-points) on 4 vCPUs (Intel Xeon).", "HSE06 single point with band energies (8 atoms, 147 k-points, bands at 1 k-point): 11 s on 16 vCPUs (AMD EPYC).", "HSE06 single point, 3 runs (cell with vacuum): from 40 s (40 atoms, 2 k-points) to 2.4 min (24 atoms, 10 k-points) on 16 vCPUs (Intel Xeon), summing to 4.0 min.", "Together these used 10 vCPU-hours.", "These runs were for 4 cuts of its faces together."]}}